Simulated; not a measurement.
{"material": "Imma Zn₂SnO₄(010) [spinel (110)] on F-43m GaSb(110)", "family": "junctions of semiconductors and insulators", "design": {"substrate": "GaSb", "film": "Zn2SnO4", "fit": 1}, "method": "One abrupt interface between two stoichiometric slabs in vacuum, at 0 K, with the film strained to the substrate. Indices are on the axes of each space group's standard setting. Each crystal was relaxed beforehand in r²SCAN+rVV10 in VASP. The learned potential PET-MAD ranked its faces and endings, and with D3 chose the arrangement, and but for magnetic metals and some other magnets set the film's thinning and inner displacements and each slab's far face, which DFT holds as they are. r²SCAN+rVV10 in our DFT code (PAW, 480 eV, dipole correction) relaxed up to 6 Å on each side of the interface, and the same atoms of each slab alone, for up to three pairs of endings. The values are those of the pair with the highest work of separation less the cost of its two cuts, which is the potential's less what the bare slabs gain in DFT. Band edges are those of the unstrained bulk crystals in HSE06, plus any spin–orbit shift from r²SCAN in VASP, lined up by the atoms' potentials in each slab's middle, and followed to the interface along any field there.", "check_against_measurements": {"summary": "The valence offsets were compared with published measurements on 103 pairs, whatever face was measured, and the conduction offsets on 40, many of them derived from measured gaps. They were 0.91 and 0.93 eV off (root mean square). Half of the valence offsets were within 0.38 eV, but 19 missed by over 1 eV, and the worst by 3.9 eV. Sorted afterwards, those with a face that is said to be made neutral by a partly filled plane, or with a warning of a field, did no better than predicting no change, and those with a gap of over 6 eV were about 1.2 eV off. The work and the dipole are unchecked. About a fifth of the library was added after this comparison: most of its magnets, ordered alloys and semimetals, every crystal of over 24 atoms, and those with Pr, Nd or a noble gas.", "properties": {"valence offset": {"bar": "missed, with a mean error in a change of 0.92 eV, against a bar of 0.35 and 1.76 for predicting no change", "least_change_taken_as_resolved": "0.95 eV"}, "conduction offset": {"bar": "missed, with a mean error in a change of 0.70 eV, against a bar of 0.35 and 1.42 for predicting no change", "least_change_taken_as_resolved": "0.95 eV"}}}, "known_limit": "Our DFT code often warns that a k-mesh, which is shifted off Γ, lacks the crystal's symmetry. For 107 bulk crystals with that warning, the HSE06 gaps were within 0.1 eV of VASP's. Its effect on the slabs is untested.", "warnings": ["Zn₂SnO₄ is a small ordered cell, which stands for a crystal whose mixed atoms are usually disordered. Its gap and band edges may differ from a random one's by a few tenths of an eV.", "Nothing tests how far the two crystals would react in time, or whether this interface could be grown. Other faces, endings or oxygen contents can give very different values."], "caution": "Some of these results are doubtful; see the notes after them.", "substrate": {"formula": "GaSb", "space_group": "F-43m", "lattice_lengths_A": [6.11, 6.11, 6.11], "face": "(110)", "cells_in_the_ending": 1, "outer_planes_before_relaxing": "GaSb, GaSb at 2.2 Å", "on_the_relaxed_bare_face": "each element's outermost atom lies at a depth of 0.0 Å for Sb and 0.8 Å for Ga", "hse06_gap_eV": 0.61, "r2scan_rvv10_gap_without_spin_orbit_coupling_eV": 0.49, "spin_orbit_coupling_included": true, "bare_ionisation_energy_eV": 4.56, "bare_electron_affinity_eV": 3.95}, "film": {"formula": "Zn2SnO4", "space_group": "Imma", "lattice_lengths_A": [5.984, 6.236, 8.66], "face": "(010)", "cells_in_the_ending": 1, "outer_planes_before_relaxing": "Sn₂O₄, Zn₄O₄ at 1.7 Å", "on_the_relaxed_bare_face": "each element's outermost atom lies at a depth of 0.0 Å for O, 0.2 Å for Sn and 1.5 Å for Zn", "note": "The lattice lengths are the unstrained crystal's, and the bare levels the strained film's.", "hse06_gap_eV": 2.82, "r2scan_rvv10_gap_without_spin_orbit_coupling_eV": 1.53, "spin_orbit_coupling_included": true, "bare_ionisation_energy_eV": 7.08, "bare_electron_affinity_eV": 4.26}, "fit": "1 cell of Zn₂SnO₄(010) on 2 of GaSb(110), with [100] along [001], in 52.8 Å² and 156 atoms; the film is strained by +2.1% and −0.2% in the plane and −0.4% along its normal", "values": {"valence_offset_eV": -2.92, "conduction_offset_eV": -0.71, "work_of_separation_J_per_m2": 1.56, "shortest_distance_across_A": 1.86, "interface_dipole_eV": -0.4, "alignment": "a broken gap (type III), with the lower conduction edge in Zn₂SnO₄ and the higher valence edge in GaSb"}, "standard_errors": {"valence_offset_eV": 0.2, "conduction_offset_eV": 0.2, "interface_dipole_eV": 0.2}, "definitions": {"valence_offset_eV": "The film's valence edge less the substrate's.", "conduction_offset_eV": "The film's conduction edge less the substrate's.", "work_of_separation_J_per_m2": "The energy to part the interface into two relaxed slabs, with the film still strained.", "shortest_distance_across_A": "The shortest distance between an atom of the substrate and one of the film.", "interface_dipole_eV": "How far joining raises the film's levels against the substrate's, from where a common vacuum level puts them.", "standard_errors": "Rough allowances for tied endings, a field in a slab, charge in r²SCAN's bands or a semimetal's gap on the k-mesh. They aren't statistical, and leave out the method's own error."}, "search": ["the learned potential PET-MAD, with D3's dispersion, relaxed 32 placings of 2 pairs of endings, and has a work of separation of 1.55 J/m² for this one", "GaSb ends, before relaxing and in one cell of its face, in GaSb, GaSb at 2.2 Å", "Zn₂SnO₄ ends, before relaxing and in one cell of its face, in Sn₂O₄, Zn₄O₄ at 1.7 Å", "Zn₂SnO₄'s indices are on its ordered cell's axes, and its (010) is the (110) face of its parent spinel"], "other_endings": ["in the same DFT with Zn₂SnO₄ ending in Zn₄O₄, Sn₂O₄ at 1.6 Å, which ranks 0.71 J/m² behind: valence offset −2.67 eV, conduction offset −0.47 eV, dipole −0.10 eV and work of separation 0.85 J/m², with a bare ionisation energy of 7.13 eV for Zn₂SnO₄ and O–Ga nearest across (its joined cell's furthest atom, of Zn, moved 0.65 Å; less sure, for charge in r²SCAN's own bands)"], "bonding": "shortest distance across 1.86 Å (O–Ga, the film's atom first); contacts within 1.17 times their covalent radii and 0.7 Å of both atoms' shortest: O–Ga 7.6 per nm² at 1.86–1.99 Å, Sn–Sb 3.8 per nm² at 2.75–3.04 Å", "structure": {"cell_A": [[0.0, 6.11, 0.0], [-8.64, 0.0, 0.0], [0.0, 0.0, 60.48]], "symbols": "Ga Sb Ga Sb Ga Sb Ga Sb Ga Sb Ga Sb Ga Sb Ga Sb Ga Sb Ga Sb Ga Sb Ga Sb Ga Sb Ga Sb Ga Sb Ga Sb Ga Sb Ga Sb Ga Sb Ga Sb Ga Sb Ga Sb Zn Zn Zn Zn O O O O O O Sn Sn O O Zn Zn Zn Zn O O O O O O Sn Sn O O Zn Zn Zn Zn O O O O O O Sn Sn O O Zn Zn Zn Zn O O O O O O Sn Sn O O Zn Zn Zn Zn O O O O O O Sn Sn O O Zn Zn Zn Zn O O O O O O Sn Sn O O Zn Zn Zn Zn O O O O O O Sn Sn O O Zn Zn Zn Zn O O O O O O Sn Sn O O", "substrate_atoms": 44, "positions_from_the_learned_potential_A": [[-0.01, 0.46, 7.42], [-2.17, 1.74, 6.64], [-2.16, 3.03, 8.97], [-8.64, 4.57, 9.1], [-4.32, 0.01, 11.25], [-2.16, 1.55, 11.21], [-2.16, 3.05, 13.39], [-4.32, 4.58, 13.39], [-4.32, 0.0, 15.55], [-2.16, 1.53, 15.55], [-2.16, 3.05, 17.71], [-4.32, 4.58, 17.71], [-4.32, 0.0, 19.87], [-2.16, 1.53, 19.87], [-2.16, 3.05, 22.03], [-4.32, 4.58, 22.03], [-4.37, 6.05, 24.27], [-2.16, 1.43, 24.11], [-2.18, 3.28, 25.96], [-4.31, 4.71, 26.54], [-4.1, 0.64, 29.48], [-2.15, 1.93, 28.3], [-4.33, 0.46, 7.42], [-6.49, 1.74, 6.64], [-6.48, 3.03, 8.97], [-4.32, 4.57, 9.1], [-8.64, 0.01, 11.25], [-6.48, 1.55, 11.21], [-6.48, 3.05, 13.39], [0.0, 4.58, 13.39], [0.0, 0.0, 15.55], [-6.48, 1.53, 15.55], [-6.48, 3.05, 17.71], [0.0, 4.58, 17.71], [0.0, 0.0, 19.87], [-6.48, 1.53, 19.87], [-6.48, 3.05, 22.03], [0.0, 4.58, 22.03], [-8.6, 6.05, 24.27], [-6.49, 1.54, 24.17], [-6.49, 3.19, 26.27], [-0.03, 4.71, 26.53], [-0.18, 0.63, 29.42], [-6.46, 1.08, 28.12], [-4.3, 0.45, 53.6], [-4.3, 3.5, 53.6], [-7.19, 5.03, 53.41], [-1.42, 1.97, 53.42], [-2.38, 0.4, 53.84], [-6.23, 0.49, 53.84], [-2.38, 3.54, 53.84], [-6.23, 3.46, 53.84], [-4.43, 1.97, 52.32], [-4.17, 5.03, 52.32], [-6.5, 1.97, 52.48], [-2.1, 5.03, 52.48], [-8.53, 1.97, 52.28], [-0.07, 5.03, 52.28], [-8.62, 3.5, 50.78], [-8.62, 0.45, 50.78], [-3.27, 1.97, 50.74], [-5.33, 5.03, 50.74], [-6.52, 3.38, 50.83], [-2.09, 3.62, 50.83], [-6.52, 0.56, 50.83], [-2.08, 0.33, 50.83], [-0.1, 5.03, 49.37], [-8.51, 1.97, 49.37], [-2.14, 5.03, 49.28], [-6.46, 1.97, 49.28], [-4.18, 5.03, 49.17], [-4.42, 1.97, 49.17], [-4.3, 0.45, 47.73], [-4.3, 3.5, 47.73], [-7.67, 5.04, 47.73], [-0.93, 1.97, 47.73], [-2.14, 0.34, 47.73], [-6.46, 0.56, 47.73], [-2.15, 3.62, 47.73], [-6.46, 3.39, 47.73], [-4.42, 1.97, 46.29], [-4.18, 5.03, 46.29], [-6.46, 1.97, 46.18], [-2.14, 5.03, 46.18], [-8.5, 1.98, 46.07], [-0.1, 5.03, 46.07], [-8.62, 3.5, 44.63], [-8.62, 0.45, 44.63], [-3.35, 1.98, 44.63], [-5.25, 5.02, 44.63], [-6.46, 3.39, 44.63], [-2.14, 3.61, 44.63], [-6.47, 0.56, 44.63], [-2.14, 0.33, 44.63], [-0.1, 5.03, 43.18], [-8.5, 1.98, 43.18], [-2.14, 5.03, 43.07], [-6.46, 1.97, 43.07], [-4.18, 5.03, 42.96], [-4.42, 1.97, 42.96], [-4.3, 0.45, 41.52], [-4.3, 3.5, 41.52], [-7.67, 5.04, 41.52], [-0.93, 1.97, 41.52], [-2.14, 0.34, 41.52], [-6.46, 0.56, 41.52], [-2.15, 3.62, 41.52], [-6.46, 3.39, 41.52], [-4.42, 1.97, 40.08], [-4.18, 5.03, 40.08], [-6.46, 1.97, 39.97], [-2.14, 5.03, 39.97], [-8.5, 1.98, 39.86], [-0.1, 5.03, 39.86], [-8.62, 3.5, 38.41], [-8.62, 0.45, 38.41], [-3.35, 1.98, 38.41], [-5.25, 5.02, 38.41], [-6.46, 3.39, 38.41], [-2.14, 3.61, 38.41], [-6.47, 0.56, 38.41], [-2.14, 0.33, 38.41], [-0.1, 5.03, 36.97], [-8.5, 1.98, 36.97], [-2.14, 5.03, 36.86], [-6.46, 1.97, 36.86], [-4.18, 5.03, 36.75], [-4.42, 1.97, 36.75], [-4.3, 0.45, 35.36], [-4.31, 3.53, 35.35], [-7.67, 5.03, 35.33], [-0.98, 1.98, 35.37], [-2.15, 0.33, 35.32], [-6.46, 0.55, 35.3], [-2.14, 3.64, 35.26], [-6.46, 3.41, 35.31], [-4.44, 2.0, 33.96], [-4.19, 5.03, 33.84], [-6.45, 1.99, 33.78], [-2.16, 5.07, 33.7], [-8.48, 2.01, 33.73], [-0.07, 5.02, 33.59], [-0.01, 3.46, 32.33], [-0.08, 0.51, 32.35], [-3.24, 1.88, 32.48], [-5.24, 5.15, 32.23], [-6.5, 3.52, 32.2], [-2.09, 3.55, 32.19], [-6.42, 0.65, 32.15], [-2.06, 0.42, 32.36], [-0.62, 5.17, 30.29], [-8.47, 1.89, 30.88], [-2.33, 4.07, 30.23], [-6.35, 2.19, 30.67], [-4.03, 5.18, 30.48], [-4.28, 2.02, 30.8]], "relaxed_positions_A": [[-0.01, 0.46, 7.42], [-2.17, 1.74, 6.64], [-2.16, 3.03, 8.97], [-8.64, 4.57, 9.1], [-4.32, 0.01, 11.25], [-2.16, 1.55, 11.21], [-2.16, 3.05, 13.39], [-4.32, 4.58, 13.39], [-4.32, 0.0, 15.55], [-2.16, 1.53, 15.55], [-2.16, 3.05, 17.71], [-4.32, 4.58, 17.71], [-4.32, 0.0, 19.87], [-2.16, 1.53, 19.87], [-2.16, 3.05, 22.03], [-4.32, 4.58, 22.03], [-4.36, 6.05, 24.26], [-2.16, 1.41, 24.1], [-2.16, 3.23, 25.96], [-4.27, 4.69, 26.55], [-4.12, 0.65, 29.52], [-2.14, 1.78, 28.25], [-4.33, 0.46, 7.42], [-6.49, 1.74, 6.64], [-6.48, 3.03, 8.97], [-4.32, 4.57, 9.1], [-8.64, 0.01, 11.25], [-6.48, 1.55, 11.21], [-6.48, 3.05, 13.39], [0.0, 4.58, 13.39], [0.0, 0.0, 15.55], [-6.48, 1.53, 15.55], [-6.48, 3.05, 17.71], [0.0, 4.58, 17.71], [0.0, 0.0, 19.87], [-6.48, 1.53, 19.87], [-6.48, 3.05, 22.03], [0.0, 4.58, 22.03], [-8.6, 6.04, 24.26], [-6.48, 1.53, 24.18], [-6.48, 3.21, 26.25], [-0.05, 4.7, 26.55], [-0.13, 0.62, 29.44], [-6.44, 1.14, 28.17], [-4.31, 0.46, 53.6], [-4.31, 3.51, 53.6], [-7.19, 5.04, 53.42], [-1.42, 1.98, 53.42], [-2.38, 0.41, 53.85], [-6.23, 0.5, 53.85], [-2.38, 3.55, 53.85], [-6.23, 3.47, 53.85], [-4.44, 1.98, 52.33], [-4.17, 5.04, 52.33], [-6.51, 1.98, 52.49], [-2.1, 5.04, 52.49], [-8.54, 1.98, 52.29], [-0.08, 5.04, 52.29], [-8.63, 3.51, 50.78], [-8.63, 0.46, 50.78], [-3.27, 1.98, 50.75], [-5.34, 5.04, 50.75], [-6.52, 3.39, 50.84], [-2.09, 3.63, 50.84], [-6.52, 0.57, 50.84], [-2.09, 0.34, 50.84], [-0.1, 5.04, 49.38], [-8.51, 1.98, 49.38], [-2.15, 5.04, 49.29], [-6.47, 1.98, 49.29], [-4.19, 5.04, 49.18], [-4.42, 1.98, 49.18], [-4.31, 0.46, 47.74], [-4.31, 3.51, 47.74], [-7.67, 5.05, 47.74], [-0.94, 1.98, 47.74], [-2.15, 0.34, 47.74], [-6.47, 0.57, 47.74], [-2.15, 3.62, 47.74], [-6.46, 3.4, 47.74], [-4.42, 1.98, 46.3], [-4.19, 5.04, 46.3], [-6.47, 1.98, 46.19], [-2.15, 5.04, 46.18], [-8.51, 1.99, 46.07], [-0.1, 5.04, 46.07], [-8.63, 3.51, 44.63], [-8.63, 0.46, 44.63], [-3.35, 1.99, 44.63], [-5.26, 5.03, 44.63], [-6.47, 3.4, 44.63], [-2.15, 3.62, 44.63], [-6.47, 0.57, 44.63], [-2.14, 0.34, 44.63], [-0.1, 5.04, 43.19], [-8.51, 1.99, 43.19], [-2.15, 5.04, 43.08], [-6.47, 1.98, 43.08], [-4.19, 5.04, 42.97], [-4.42, 1.98, 42.97], [-4.31, 0.46, 41.53], [-4.31, 3.51, 41.53], [-7.67, 5.05, 41.53], [-0.94, 1.98, 41.53], [-2.15, 0.34, 41.53], [-6.47, 0.57, 41.53], [-2.15, 3.62, 41.53], [-6.46, 3.4, 41.53], [-4.42, 1.98, 40.09], [-4.19, 5.04, 40.09], [-6.47, 1.98, 39.97], [-2.15, 5.04, 39.97], [-8.51, 1.99, 39.86], [-0.1, 5.04, 39.86], [-8.63, 3.51, 38.42], [-8.63, 0.46, 38.42], [-3.35, 1.99, 38.42], [-5.26, 5.03, 38.42], [-6.47, 3.4, 38.42], [-2.15, 3.62, 38.42], [-6.47, 0.57, 38.42], [-2.14, 0.34, 38.42], [-0.1, 5.04, 36.98], [-8.51, 1.99, 36.98], [-2.15, 5.04, 36.87], [-6.47, 1.98, 36.87], [-4.19, 5.04, 36.76], [-4.42, 1.98, 36.76], [-4.3, 0.46, 35.35], [-4.31, 3.54, 35.34], [-7.67, 5.04, 35.32], [-0.99, 1.99, 35.36], [-2.15, 0.34, 35.34], [-6.47, 0.57, 35.31], [-2.15, 3.66, 35.27], [-6.47, 3.41, 35.33], [-4.46, 2.02, 33.97], [-4.2, 5.05, 33.87], [-6.47, 2.0, 33.78], [-2.16, 5.09, 33.7], [-8.48, 2.02, 33.73], [-0.08, 5.03, 33.61], [-0.04, 3.48, 32.32], [-0.09, 0.51, 32.32], [-3.24, 1.93, 32.48], [-5.23, 5.18, 32.22], [-6.49, 3.54, 32.24], [-2.1, 3.59, 32.2], [-6.43, 0.68, 32.17], [-2.06, 0.46, 32.4], [-0.56, 5.21, 30.42], [-8.46, 1.94, 30.89], [-2.31, 4.1, 30.21], [-6.35, 2.24, 30.69], [-4.04, 5.2, 30.54], [-4.29, 2.04, 30.83]], "largest_force_eV_per_A": 0.059}, "notes_on_the_results": {"warnings": ["In r²SCAN's narrower gaps the two crystals' bands overlap, so charge that passes between them may make the offsets too small.", "The joined cell has rearranged, moving an atom of Ga in GaSb by 1.2 Å, and another search could end elsewhere."]}, "run_times": ["structure search with the learned potential PET-MAD and D3 (156 atoms): 416 s on 16 vCPUs (AMD EPYC).", "r²SCAN+rVV10 potentials and edges of a bulk crystal in our DFT code, 2 runs (2 to 14 atoms): 4 to 10 s each on 16 vCPUs (AMD EPYC).", "HSE06 band edges of a bulk crystal in our DFT code, 2 runs (2 to 14 atoms): 8 to 15 s each on 16 vCPUs (AMD EPYC).", "r²SCAN+rVV10 relaxation of a slab in our DFT code, 5 runs (44 to 156 atoms): 34 to 584 s each on 16 vCPUs (AMD EPYC).", "r²SCAN+rVV10 single point of a slab in our DFT code, 5 runs (44 to 156 atoms): 61 to 410 s each on 16 vCPUs (AMD EPYC, Intel Xeon)."]}